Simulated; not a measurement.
{"formula": "KBa3US6", "space_group": "R-3c", "property": "orbital make-up of the electronic states", "method": {"name": "r²SCAN+rVV10, with Löwdin's projections of the states", "program": "our DFT code", "known_error": "In our tests on 61 crystals, our DFT code and VASP agreed within 0.05 eV on a centre and 1 point on a share nine times in ten, but another choice of orbitals often changes a share by 10 to 60% of itself, and typically moves a centre by 0.1 eV, or by 0.3 for an early metal's d and 0.7 for a metal's p."}, "notes": ["Our DFT code projects the states on free atoms' orbitals, made orthogonal by Löwdin's method, and our own script averages over energy, so counts and shares are approximate.", "A shell's centre is the mean energy of the middle 80% of its filled states, over all its element's atoms, and its marks are the means around their 10% and 90% points. Its count includes its share of the bonds, so a formally empty shell has one too.", "Energies are from the valence-band top, and states are counted down to −12 eV, or −17 for K 3p, Ba 5p, U 6d and S 3p. A shell may have gaps between its marks, so its centre is a mean and needn't be a level. Weight in a distant band can pull a mark far out, and the centre too.", "In reality the 5f states of U are much changed by spin–orbit coupling and by correlation, which are left out, so their figures are only a rough guide.", "The shares of the highest filled and the lowest empty state are means over any states that are degenerate with them. Those within 0.3 eV can differ, since a flatter band nearby can outweigh that state.", "The rest of the states lies in shells that aren't named, such as most elements' outer s, or in no orbital, as between the atoms. Most metals' empty p shells aren't projected on, so their neighbours' counts and shares take in part of that weight.", "The empty d shell of Ba is projected on for the shares, and not for the counts.", "The d shells of Ba and U are wide enough to take in part of the neighbours' states, so their weight in the filled states can be too high.", "These states are calculated without spin–orbit coupling, which would split Ba 5p.", "The remaining notes are on the crystal's structure and ground state.", "A partly filled 5f shell has several states in r²SCAN, and a calculation can end in one that is up to 0.1 eV per atom above the lowest, with another gap and another ranking of the magnetic orders.", "The ground state's moments on uranium are the spins alone, without the orbital moments that spin–orbit coupling brings. The real moments on uranium, and their order, may be quite different, or they may vanish.", "r²SCAN puts the filled 5f levels of uranium too high and the empty ones too low, so the real gap may be much wider than r²SCAN's.", "With spin–orbit coupling a gap in r²SCAN+rVV10 is usually too narrow, so it needn't be nearer the real one than the gap without.", "r²SCAN+rVV10 can choose the wrong magnetic order, or give one to a crystal that really has none."], "values": {"filled_shells": {"K 3p": {"electrons_per_atom": 6.0, "centre_eV": -13.07, "lower_mark_eV": -13.3, "upper_mark_eV": -12.6}, "Ba 5p": {"electrons_per_atom": 6.0, "centre_eV": -12.34, "lower_mark_eV": -12.9, "upper_mark_eV": -11.2}, "U 6d": {"electrons_per_atom": 2.8, "centre_eV": null, "lower_mark_eV": null, "upper_mark_eV": -2.1}, "U 5f": {"electrons_per_atom": 2.8, "centre_eV": -0.89, "lower_mark_eV": -1.9, "upper_mark_eV": 0.0}, "S 3p": {"electrons_per_atom": 5.0, "centre_eV": -1.8, "lower_mark_eV": -2.9, "upper_mark_eV": -0.8}}, "shares_within_0.3_eV_of_the_valence_band_top_percent": {"U 5f": 99}, "shares_within_0.3_eV_of_the_conduction_band_bottom_percent": {"U 5f": 68, "S 3p": 20, "Ba 5d": 6, "the rest": 5}, "shares_of_the_highest_filled_state_percent": {"U 5f": 99}, "shares_of_the_lowest_empty_state_percent": {"U 5f": 71, "S 3p": 15, "Ba 5d": 10, "the rest": 4}}, "structure": {"cell": {"a": 12.101, "c": 15.059}, "sites": [["K", "6a", 0, 0, 0.25], ["Ba", "18e", 0.368, 0, 0.25], ["U", "6b", 0, 0, 0], ["S", "36f", 0.0269, 0.1901, 0.4003]], "relaxed_in": "r²SCAN+rVV10", "starting_structure": "a guess, made by putting other elements into another crystal's structure, and relaxing or resizing it with learned potentials"}, "ground_state": {"method": "r²SCAN+rVV10", "program": "our DFT code", "energy_above_hull_meV_per_atom": 0, "magnetic_order": "antiferromagnetic"}, "notes_on_the_results": {"notes": ["Part of U 6d lies far down, among the s bands, which pull its lower mark down to −12.0 eV, and can pull its centre too, which comes out at −4.53 eV, so neither is given as a value.", "The highest energy at which K 3p holds most of the states is −13.02 eV, with no empty range between that and the next filled states. The highest energy at which Ba 5p holds most of the states is −12.17 eV, and the next band begins 0.10 eV above that.", "The remaining notes are on the crystal's structure and ground state.", "The spins lie 7.4 Å or more apart and hardly couple, so they would be paramagnetic at all but the lowest temperatures."]}, "run_times": {"this_property": ["Our DFT code, r²SCAN+rVV10 single point with density of states, 2 runs (22 atoms, 3×3×3 k-mesh, 7×7×7 k-mesh for the density of states, spin-polarised): 2.2 to 2.3 min each on 16 vCPUs (Intel Xeon).", "Of these, the runs added for the analysis of the shells (methods run: r²SCAN+rVV10) used 36 vCPU-minutes.", "Of these, the runs added for the analysis of the band edges (methods run: r²SCAN+rVV10) used 36 vCPU-minutes.", "A calculation may also rest on runs that weren't added for it."]}}